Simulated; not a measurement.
{"material": "P6₃/mmc AlTi₄N₃(0001) on Cmc2₁ Ge₂ON₂(100)", "family": "metals on semiconductors and insulators", "design": {"substrate": "Ge2ON2", "film": "AlTi4N3", "fit": 1}, "method": "One abrupt interface between two stoichiometric slabs in vacuum, at 0 K, with the film strained to the substrate. Indices are on the axes of each space group's standard setting. Each crystal was relaxed beforehand in r²SCAN+rVV10 in VASP. The learned potential PET-MAD ranked its faces and endings, and with D3 chose the arrangement, and but for magnetic metals and some other magnets set the film's thinning and inner displacements and each slab's far face, which DFT holds as they are. r²SCAN+rVV10 in our DFT code (PAW, 480 eV, dipole correction) relaxed up to 6 Å on each side of the interface, and the same atoms of each slab alone, for up to three pairs of endings. The values are those of the pair with the highest work of separation less the cost of its two cuts, which is the potential's less what the bare slabs gain in DFT. Band edges are those of the unstrained bulk crystals in HSE06, plus any spin–orbit shift from r²SCAN in VASP, lined up by the atoms' potentials in each slab's middle, and followed to the interface along any field there.", "check_against_measurements": {"summary": "The barriers were compared with published measurements on 249 pairs, whatever face was measured and with a pair's two barriers related by its measured gap, and were 0.45 eV off for electrons and 0.53 for holes (root mean square), with the largest misses on wide gaps. Their differences between two substrates under one metal beat predicting none, though for electrons only narrowly without the gaps of over 5 eV, but those between two metals on one substrate didn't: they were 0.44 eV off against 0.38, though 70% of those measured at 0.2 eV or more had the right sign. The works were compared with those of 62 pairs, mostly from liquid drops on ceramics or glass and then raised by 28% (the median by which the solid metals' calculated surface energies exceed their liquids' measured surface tensions), and were 0.76 J/m² too high on average, most of all on nitrides, SiC and diamond, and their differences were worse than predicting none (1.04 against 0.54 J/m²). The dipole is unchecked. Where two metals' barriers were calculated to differ by 0.65 eV or more, the measured difference was typically a third of that, so a ranking of metals is the calculation's, and may not hold in real contacts. The 25 electron barriers that were calculated at 0.6 eV or less, with 1.5 eV or more for holes, were 0.5 eV too low on average. About a fifth of the library was added after this comparison: most of its magnets, ordered alloys and semimetals, every crystal of over 24 atoms, and those with Pr, Nd or a noble gas. Eleven electron barriers with those metals, seven of them Cr's, were then 0.77 eV off, or 0.43 without Cr on BN, which was 2.2 eV too low. Three more were stopped unfinished.", "properties": {"electron barrier": {"bar": "missed, with an error in a change of substrate of 0.63 eV, against a bar of 0.40 and 1.31 for predicting no change", "least_change_taken_as_resolved": "0.65 eV"}, "hole barrier": {"bar": "missed, with an error in a change of substrate of 0.80 eV, against a bar of 0.40 and 1.71 for predicting no change", "least_change_taken_as_resolved": "0.8 eV"}}, "failed": {"a barrier's change between two metals on one substrate": "an error of 0.44 eV, against a bar of 0.40 and 0.38 for predicting no change", "work of separation": "an error in a change of 1.04 J/m², against a bar of 0.45 and 0.54 for predicting no change"}}, "known_limit": "Against measurements of liquid metals on crystals with a gap, this method's works of separation did worse than predicting no change. They are those of ideal, clean faces, and can be many times the measured ones, above all on diamond, SiC and nitrides.", "warnings": ["Nothing tests how far the two crystals would react in time, or whether this interface could be grown. Other faces, endings or oxygen contents can give very different values."], "caution": "Some of these results are doubtful; see the notes after them.", "substrate": {"formula": "Ge2ON2", "space_group": "Cmc2_1", "lattice_lengths_A": [9.301, 5.747, 5.109], "face": "(100)", "cells_in_the_ending": 1, "outer_planes_before_relaxing": "O, Ge₂N₂ at 1.8 Å, Ge₂N₂ at 2.9 Å (the cut goes through a plane of O₂, and leaves it partly filled, with O)", "on_the_relaxed_bare_face": "each element's outermost atom lies at a depth of 0.0 Å for O, 1.5 Å for Ge and 2.0 Å for N", "hse06_gap_eV": 4.46, "r2scan_rvv10_gap_without_spin_orbit_coupling_eV": 3.38, "spin_orbit_coupling_included": true, "bare_ionisation_energy_eV": 10.59, "bare_electron_affinity_eV": 6.13}, "film": {"formula": "AlTi4N3", "space_group": "P6_3/mmc", "lattice_lengths_A": [2.978, 2.978, 23.392], "face": "(0001)", "cells_in_the_ending": 1, "outer_planes_before_relaxing": "Ti, N at 1.2 Å, Ti at 2.4 Å", "on_the_relaxed_bare_face": "each element's outermost atom lies at a depth of 0.0 Å for Ti, 1.1 Å for N and 9.5 Å for Al", "note": "The lattice lengths are the unstrained crystal's, and the bare levels the strained film's.", "bare_work_function_eV": 4.92}, "fit": "4 cells of AlTi₄N₃(0001) on 1 of Ge₂ON₂(100), with [1-100] along [001], in 29.4 Å² and 72 atoms; the film is strained by −1.0% and −3.5% in the plane and +1.6% along its normal", "values": {"electron_barrier_eV": 1.34, "hole_barrier_eV": 3.12, "work_of_separation_J_per_m2": 4.52, "shortest_distance_across_A": 1.95, "interface_dipole_eV": -2.55}, "standard_errors": {}, "definitions": {"electron_barrier_eV": "The substrate's conduction edge less the Fermi level.", "hole_barrier_eV": "The Fermi level less the substrate's valence edge.", "work_of_separation_J_per_m2": "The energy to part the interface into two relaxed slabs, with the film still strained.", "shortest_distance_across_A": "The shortest distance between an atom of the substrate and one of the film.", "interface_dipole_eV": "How far joining raises the film's levels against the substrate's, from where a common vacuum level puts them."}, "search": ["the learned potential PET-MAD, with D3's dispersion, relaxed 32 placings of 2 pairs of endings, and has a work of separation of 4.67 J/m² for this one", "Ge₂ON₂ ends, before relaxing and in one cell of its face, in O, Ge₂N₂ at 1.8 Å, Ge₂N₂ at 2.9 Å (the cut goes through a plane of O₂, and leaves it partly filled, with O)", "AlTi₄N₃ ends, before relaxing and in one cell of its face, in Ti, N at 1.2 Å, Ti at 2.4 Å"], "other_endings": [], "bonding": "shortest distance across 1.95 Å (Ti–O, the film's atom first); contacts within 1.17 times their covalent radii and 0.7 Å of both atoms' shortest: Ti–O 10.2 per nm² at 1.95–2.15 Å, Ti–Ge 3.4 per nm² at 2.62 Å", "structure": {"cell_A": [[5.109, 0.0, 0.0], [0.0, 5.747, 0.0], [0.0, 0.0, 43.2]], "symbols": "O Ge Ge N N N N Ge Ge O O Ge Ge N N N N Ge Ge O O Ge Ge N N N N Ge Ge O O Ge Ge N N N N Ge Ge O Al Ti N Ti N Ti N Ti Al Ti N Ti N Ti N Ti Al Ti N Ti N Ti N Ti Al Ti N Ti N Ti N Ti", "substrate_atoms": 40, "positions_from_the_learned_potential_A": [[0.44, 4.37, 6.97], [0.08, 4.79, 8.51], [2.54, 0.79, 9.11], [3.39, 5.01, 9.06], [0.79, 0.76, 9.05], [0.77, 3.69, 9.9], [3.38, 2.19, 9.76], [2.55, 3.78, 10.14], [0.06, 2.04, 10.14], [0.4, 1.45, 11.76], [3.01, 4.27, 11.76], [0.02, 1.98, 13.39], [2.57, 3.77, 13.39], [3.33, 2.13, 13.68], [0.78, 3.62, 13.68], [0.78, 0.75, 14.51], [3.33, 5.0, 14.51], [2.57, 0.89, 14.8], [0.02, 4.85, 14.8], [0.46, 4.33, 16.42], [3.02, 1.42, 16.42], [0.02, 4.85, 18.04], [2.57, 0.89, 18.04], [3.33, 5.0, 18.33], [0.78, 0.75, 18.33], [0.78, 3.62, 19.16], [3.33, 2.13, 19.16], [2.57, 3.77, 19.45], [0.02, 1.98, 19.45], [0.46, 1.42, 21.07], [2.92, 4.32, 21.09], [5.06, 1.93, 22.66], [2.48, 3.67, 22.66], [3.26, 2.03, 22.85], [0.69, 3.56, 23.02], [0.64, 0.68, 23.84], [3.27, 4.84, 23.86], [2.46, 0.71, 23.76], [5.1, 4.68, 24.4], [2.67, 1.14, 25.5], [1.75, 2.44, 36.23], [0.87, 1.01, 33.99], [2.56, 1.01, 32.82], [1.7, 2.45, 31.6], [0.85, 1.01, 30.34], [2.53, 1.0, 29.06], [1.69, 2.42, 27.84], [0.83, 1.0, 26.55], [1.75, 5.32, 36.23], [0.87, 3.88, 33.99], [2.56, 3.88, 32.82], [1.7, 5.32, 31.6], [0.84, 3.88, 30.33], [2.53, 3.89, 29.06], [1.68, 5.34, 27.83], [0.76, 3.89, 26.76], [4.3, 3.88, 36.23], [3.42, 2.45, 33.99], [0.01, 2.45, 32.82], [4.25, 3.88, 31.6], [3.4, 2.45, 30.33], [5.1, 2.43, 29.06], [4.23, 3.9, 27.91], [3.4, 2.46, 26.72], [4.3, 1.0, 36.23], [3.42, 5.32, 33.99], [0.01, 5.32, 32.82], [4.25, 1.01, 31.6], [3.4, 5.32, 30.33], [5.1, 5.34, 29.05], [4.22, 1.0, 27.82], [3.36, 5.29, 26.62]], "relaxed_positions_A": [[0.44, 4.37, 6.97], [0.08, 4.79, 8.51], [2.54, 0.79, 9.11], [3.39, 5.01, 9.06], [0.79, 0.76, 9.05], [0.77, 3.69, 9.9], [3.38, 2.19, 9.76], [2.55, 3.78, 10.14], [0.06, 2.04, 10.14], [0.4, 1.45, 11.76], [3.01, 4.27, 11.76], [0.02, 1.98, 13.39], [2.57, 3.77, 13.39], [3.33, 2.13, 13.68], [0.78, 3.62, 13.68], [0.78, 0.75, 14.51], [3.33, 5.0, 14.51], [2.57, 0.89, 14.8], [0.02, 4.85, 14.8], [0.46, 4.33, 16.42], [3.02, 1.42, 16.42], [0.02, 4.85, 18.04], [2.57, 0.89, 18.04], [3.33, 5.0, 18.33], [0.78, 0.75, 18.33], [0.78, 3.62, 19.16], [3.33, 2.13, 19.16], [2.57, 3.77, 19.45], [0.02, 1.98, 19.45], [0.48, 1.42, 21.05], [2.96, 4.3, 21.08], [5.09, 1.92, 22.67], [2.51, 3.68, 22.67], [3.29, 2.04, 22.86], [0.72, 3.57, 22.98], [0.67, 0.66, 23.83], [3.31, 4.86, 23.83], [2.49, 0.73, 23.79], [5.14, 4.64, 24.4], [2.7, 1.13, 25.54], [1.72, 2.48, 36.28], [0.84, 1.04, 34.04], [2.54, 1.05, 32.86], [1.67, 2.48, 31.64], [0.83, 1.05, 30.38], [2.53, 1.05, 29.08], [1.66, 2.47, 27.86], [0.85, 1.03, 26.63], [1.72, 5.35, 36.28], [0.84, 3.92, 34.04], [2.54, 3.92, 32.86], [1.67, 5.36, 31.64], [0.82, 3.92, 30.38], [2.54, 3.92, 29.12], [1.66, 5.38, 27.87], [0.75, 3.93, 26.82], [4.28, 3.91, 36.28], [3.4, 2.48, 34.04], [-0.02, 2.48, 32.86], [4.23, 3.92, 31.64], [3.38, 2.48, 30.38], [5.1, 2.48, 29.11], [4.21, 3.93, 27.94], [3.37, 2.51, 26.75], [4.28, 1.04, 36.28], [3.4, 5.36, 34.04], [-0.02, 5.36, 32.86], [4.23, 1.05, 31.64], [3.37, 5.36, 30.39], [5.07, 5.37, 29.12], [4.22, 1.04, 27.84], [3.34, 5.3, 26.67]], "largest_force_eV_per_A": 0.057}, "notes_on_the_results": {"warnings": ["Alone, the slab of Ge₂ON₂ has states deep in its gap, as a face that isn't fully reconstructed does. Its bare levels, the dipole and the work may therefore be far from a real surface's, and so may the line-up where the crystals hardly bond."]}, "run_times": ["structure search with the learned potential PET-MAD and D3 (72 atoms): 121 s on 16 vCPUs (Intel Xeon).", "r²SCAN+rVV10 potentials and edges of a bulk crystal in our DFT code (10 atoms): 5 s on 16 vCPUs (AMD EPYC).", "HSE06 band edges of a bulk crystal in our DFT code (10 atoms): 33 s on 16 vCPUs (AMD EPYC).", "r²SCAN+rVV10 relaxation of a slab in our DFT code, 3 runs (32 to 72 atoms): 99 to 177 s each on 16 vCPUs (Intel Xeon).", "r²SCAN+rVV10 single point of a slab in our DFT code, 3 runs (32 to 72 atoms): 47 to 112 s each on 16 vCPUs (Intel Xeon)."]}